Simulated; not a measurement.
{"subject": "Segregation of Ag to the Σ19 (116)[1-10] symmetric tilt boundary of Mo (bcc)", "series": ["Guests at the Σ19 (116)[1-10] symmetric tilt boundary of Mo (bcc), in which the guest changes", "Ag at the grain boundaries of Mo (bcc), in which the boundary changes", "Ag at the Σ19 (116)[1-10] symmetric tilt boundary of bcc metals, in which the host changes"], "method": "Plane-wave PAW r²SCAN, at a cutoff of 450 eV, with no spin–orbit coupling, zero-point energy or entropy. The periodic cell has 108 sites and one guest for every 0.61 nm² of the boundary, 8.2 Å from its images. Its size is fixed, and its second boundary, whose atoms are held, is 14.1 Å away. The learned potential PET-MAD proposed forms at the boundary from 30 starts. r²SCAN relaxed 6 of those forms, mostly the likeliest to be lowest. The perfect crystal, in a cell of 128 sites, was searched likewise. The starts had the guest both on sites and in holes, and an atom that it replaces goes to the perfect crystal. A guest beside a vacancy wasn't tried, and a large one may lie lower there. Relaxations ran to 0.015 eV/Å, looser than the program's default, on 6 k-points with a Gaussian smearing of 0.25 eV. Each energy is a single point on 32 k-points, at a smearing of 0.15 eV, with a search for lower electronic states, extrapolated to no smearing. In those the program solves a few k-points and interpolates to the rest, which isn't its default, and the search's trials take a coarser mesh. The other cells' meshes are about as dense. The other methods are such single points on r²SCAN's lowest structures, scaled to their own volume of Mo: PBEsol (330 eV, lengths × 0.9932) and RPBE (330 eV, lengths × 1.008). Neighbours are an element's atoms up to 1.25 times as far as its nearest. A segregation energy is a form's energy less that of the guest's lowest form in the perfect crystal, so a negative one means that the boundary binds it. Whether the guest would dissolve or precipitate isn't tested.", "known_errors": "In our tests on 14 cases in metals, twice the area moved the lowest segregation energy by 0.04 eV on average (6% of the mean size, and at most 0.20 eV), and the change in the work of separation by 0.05 eV on average (5% of the mean size, and at most 0.39 eV). Harder searches on other potentials found a form over 0.05 eV lower, in the bulk or at the boundary, in none of 40 random cases, and on the faces in 1 of 40.", "lab_check": "This sort missed its lab check, of segregation energies in metals. Differences between guests' enthalpies in one metal were off by 0.43 eV, or 139% of their measured size. The median of three of our higher-energy boundaries stood for a polycrystal. Ours is the lowest site's energy at 0 K, while a measurement is made hot, and averages over many sites.", "clean_boundary": {"method": "r²SCAN", "crystal": "bcc", "sigma": 19, "disorientation_deg": 26.53, "energy_J_m2": 2.155, "excess_volume_A": 0.3, "work_of_separation_J_m2": 4.65, "roomiest_hole_radius_A": 2.23, "roomiest_hole_radius_in_the_bulk_A": 1.76, "repeat_in_coincidence_cells": 1, "found_by": "A search of 2,052 trials on interatomic potentials, ranked by the learned PET-MAD, varied the grains' slide, the boundary's number of atoms and its repeat, at the crystal's composition. r²SCAN relaxed the lowest candidates, and this is the lowest of those that ended soundly, or the simplest that ties with it. Another form lies within 3% of its energy."}, "in_the_perfect_crystal": [{"form": "in place of Mo", "r²SCAN": {"site_without_the_guest": {"neighbours": "14 Mo at a mean 2.91 Å", "Voronoi_volume_A3": 15.6}, "guest_to_neighbours_A": {"Mo": [2.79, 2.79, 2.79, 2.79, 2.79, 2.79, 2.79, 2.79, 3.11, 3.11, 3.12, 3.12, 3.12, 3.12]}, "guest_Voronoi_volume_A3": 16.3, "largest_move_of_the_host_A": 0.06, "guest_Bader_charge_e": -0.61}}], "at_the_boundary": [{"form": "in place of Mo, 1.0 Å from the plane (the roomiest site)", "such_places_per_nm2": 3.27, "r²SCAN": {"site_without_the_guest": {"neighbours": "11 Mo at a mean 2.99 Å", "Voronoi_volume_A3": 19.6}, "guest_off_that_site_A": 0.45, "guest_to_neighbours_A": {"Mo": [2.73, 2.85, 2.86, 3.0, 3.0, 3.08, 3.08, 3.14, 3.14, 3.31]}, "guest_Voronoi_volume_A3": 20.4, "largest_move_of_the_host_A": 0.11, "guest_Bader_charge_e": -0.38, "segregation_energy_eV": -1.33}}, {"form": "in place of Mo, 1.6 Å from the plane", "such_places_per_nm2": 3.27, "r²SCAN": {"site_without_the_guest": {"neighbours": "11 Mo at a mean 2.92 Å", "Voronoi_volume_A3": 18.3}, "guest_off_that_site_A": 0.34, "guest_to_neighbours_A": {"Mo": [2.73, 2.82, 2.86, 2.98, 2.98, 2.98, 2.98, 3.07, 3.24, 3.24, 3.27, 3.27]}, "guest_Voronoi_volume_A3": 19.9, "largest_move_of_the_host_A": 0.26, "guest_Bader_charge_e": -0.44, "segregation_energy_eV": -1.28}}, {"form": "in place of Mo, 3.1 Å from the plane", "such_places_per_nm2": 3.27, "r²SCAN": {"site_without_the_guest": {"neighbours": "13 Mo at a mean 2.89 Å", "Voronoi_volume_A3": 15.9}, "guest_off_that_site_A": 0.33, "guest_to_neighbours_A": {"Mo": [2.73, 2.77, 2.88, 2.93, 2.94, 2.94, 2.96, 2.96, 3.16, 3.16, 3.32, 3.32]}, "guest_Voronoi_volume_A3": 19.3, "largest_move_of_the_host_A": 1.13, "guest_Bader_charge_e": -0.52, "segregation_energy_eV": -0.85}}, {"form": "interstitial, 0.5 Å from the plane", "such_places_per_nm2": 6.54, "r²SCAN": {"nearest_site_of_the_clean_cell_A": 1.42, "guest_to_neighbours_A": {"Mo": [2.52, 2.6, 2.61, 2.61, 2.71, 2.74, 2.75]}, "guest_Voronoi_volume_A3": 16.6, "largest_move_of_the_host_A": 1.31, "guest_Bader_charge_e": -0.72, "segregation_energy_eV": -0.8}}, {"form": "in place of Mo, 0.5 Å from the plane (the tightest site)", "such_places_per_nm2": 3.27, "r²SCAN": {"site_without_the_guest": {"neighbours": "11 Mo at a mean 2.75 Å", "Voronoi_volume_A3": 14.7}, "guest_to_neighbours_A": {"Mo": [2.65, 2.66, 2.66, 2.67, 2.69, 2.69, 2.71, 2.77, 2.8, 3.13, 3.13]}, "guest_Voronoi_volume_A3": 15.4, "largest_move_of_the_host_A": 0.19, "guest_Bader_charge_e": -0.84, "segregation_energy_eV": -0.73}}, {"form": "in place of Mo, 0.9 Å from the plane", "such_places_per_nm2": 3.27, "r²SCAN": {"site_without_the_guest": {"neighbours": "11 Mo at a mean 2.79 Å", "Voronoi_volume_A3": 15.7}, "guest_to_neighbours_A": {"Mo": [2.66, 2.66, 2.66, 2.67, 2.7, 2.7, 2.75, 2.83, 2.83, 3.19, 3.19]}, "guest_Voronoi_volume_A3": 16.0, "largest_move_of_the_host_A": 0.13, "guest_Bader_charge_e": -0.8, "segregation_energy_eV": -0.68}}], "lowest_form": {"segregation_energy_eV": {"r²SCAN": -1.33, "PBEsol": -1.23, "RPBE": -1.29}, "agreement": "The methods agree on the sign. In r²SCAN, PBEsol and RPBE the boundary binds the guest. They span 0.10 eV, or 8% of the largest."}, "cohesion": {"method": "The cell is parted at the weakest cut that was found for the clean boundary (others may be as weak) by 13 Å of vacuum, with a dipole correction, and relaxed. The change in the work of separation is the guest's energy on the faces less that in its lowest form at the boundary (Rice and Wang's measure), so a positive one strengthens it and a negative one embrittles it. This is ideal brittle parting, with no plasticity, and it matters only as far as the guest gathers there. r²SCAN relaxed 4 of the potential's forms on the faces. Some places that would also draw an added Mo atom out of the perfect crystal aren't counted for an added guest.", "lab_check": "This sort passed its lab check, of the sign of a guest's effect on cohesion in metals. Most of those measurements are loose, and the size of the change is unchecked.", "with_the_guest_in_its_lowest_form_on_or_just_under_either_face": {"form": "in place of Mo, in the outermost plane of a face", "r²SCAN": {"site_without_the_guest": {"neighbours": "5 Mo at a mean 2.67 Å"}, "guest_off_that_site_A": 0.4, "guest_to_neighbours_A": {"Mo": [2.82, 2.85, 2.85, 2.9, 3.16, 3.16, 3.21, 3.21, 3.35]}, "largest_move_of_the_host_A": 0.09, "guest_Bader_charge_e": -0.43, "change_in_work_function_eV": 0.06, "segregation_energy_eV": -2.73}, "change_in_work_of_separation_eV_per_guest": {"r²SCAN": -1.4, "PBEsol": -1.37, "RPBE": -1.39}, "at_this_coverage": {"r²SCAN": {"J_m2": -0.37, "percent_of_the_clean_work": -7.9}}, "agreement": "The methods agree on the sign. In r²SCAN, PBEsol and RPBE it lowers the work of separation of the boundary. They span 0.03 eV, or 2% of the largest."}, "with_the_guest_left_where_that_cut_finds_it": {"form": "in place of Mo, 0.6 Å beneath the outermost plane of a face, though open to the vacuum", "r²SCAN": {"site_without_the_guest": {"neighbours": "8 Mo at a mean 2.81 Å"}, "guest_off_that_site_A": 0.33, "guest_to_neighbours_A": {"Mo": [2.87, 2.88, 2.88, 2.88, 2.92, 3.15, 3.15, 3.24, 3.24, 3.34]}, "largest_move_of_the_host_A": 0.44, "guest_Bader_charge_e": -0.48, "change_in_work_function_eV": 0.19, "segregation_energy_eV": -2.03}, "change_in_work_of_separation_eV_per_guest": {"r²SCAN": -0.7, "PBEsol": -0.69, "RPBE": -0.71}, "at_this_coverage": {"r²SCAN": {"J_m2": -0.18, "percent_of_the_clean_work": -3.9}}, "agreement": "The methods agree on the sign. In r²SCAN, PBEsol and RPBE it lowers the work of this parting, which isn't the easiest. They span 0.02 eV, or 3% of the largest."}}, "structure": {"about": "The lowest form at the boundary, relaxed in r²SCAN, in Å, from the guest outwards. The boundary is normal to z.", "cell": [[4.456, 6.867, 0.0], [-4.456, 6.867, 0.0], [0.0, 0.0, 28.196]], "atoms": "Ag 0.00 0.00 0.00; Mo 0.00 -2.73 -0.08; Mo 0.00 2.26 -1.73; Mo 0.00 2.35 1.64; Mo 2.20 2.04 -0.06; Mo -2.20 2.04 -0.06; Mo 2.24 0.24 2.09; Mo -2.24 0.24 2.09; Mo 2.23 0.16 -2.20; Mo -2.24 0.16 -2.20; Mo 0.00 -1.90 2.71; Mo 2.23 -2.28 1.30; Mo -2.24 -2.28 1.30; Mo 0.00 -2.00 -2.85; Mo 2.22 -2.38 -1.46; Mo -2.22 -2.38 -1.46; Mo 0.00 0.60 3.65; Mo 0.00 0.50 -3.75; Mo 0.00 4.22 -0.10; Mo 2.23 2.74 3.16; Mo -2.23 2.74 3.16; Mo 2.23 2.62 -3.27; Mo -2.23 2.62 -3.27; Mo 0.00 -4.54 1.61; Mo 0.00 -4.68 -1.65; Mo 2.22 -1.57 4.23; Mo -2.23 -1.57 4.23; Mo 2.22 -1.65 -4.35; Mo -2.22 -1.65 -4.35; Mo 0.00 3.12 4.70; Mo 0.00 4.87 -2.85; Mo 0.00 4.95 2.73; Mo 0.00 3.02 -4.81; Mo 2.22 0.94 5.20; Mo -2.23 0.94 5.20; Mo 2.22 0.85 -5.32; Mo -2.23 0.85 -5.32; Mo 0.00 -1.22 5.73; Mo 0.00 -1.32 -5.85; Mo 0.00 -3.75 4.69; Mo 0.00 -3.86 -4.79; Mo 0.00 6.78 0.44; Mo 0.00 1.30 6.72; Mo 0.00 1.20 -6.83; Mo 0.00 -6.29 3.64; Mo 0.00 -6.38 -3.75; Mo 2.23 -3.38 6.24; Mo -2.23 -3.38 6.24; Mo 2.22 3.38 -6.34; Mo -2.23 3.38 -6.34; Mo 2.22 -0.85 7.28; Mo -2.23 -0.85 7.28; Mo 2.22 -0.95 -7.38; Mo -2.23 -0.95 -7.38; Mo 0.00 5.65 5.72; Mo 0.00 5.55 -5.84; Mo 0.00 -3.02 7.76; Mo 0.00 -3.13 -7.87; Mo 0.00 3.84 7.76; Mo 2.23 1.67 8.26; Mo -2.23 1.67 8.26; Mo 0.00 3.74 -7.88; Mo 0.00 -5.56 6.72; Mo 0.00 -0.49 8.79; Mo 2.23 1.57 -8.37; Mo -2.23 1.57 -8.37; Mo 0.00 -5.67 -6.83; Mo 0.00 -0.59 -8.92; Mo 2.23 -2.65 9.31; Mo -2.23 -2.65 9.31; Mo 0.00 2.01 9.74; Mo 2.22 -2.76 -9.41; Mo -2.23 -2.76 -9.41; Mo 0.00 1.92 -9.88; Mo 2.23 -0.13 10.36; Mo -2.23 -0.13 10.36; Mo 2.22 -0.24 -10.46; Mo -2.23 -0.24 -10.46; Mo 0.00 6.37 8.79; Mo 0.00 -4.86 9.74; Mo 0.00 6.28 -8.92; Mo 0.00 -4.95 -9.88; Mo 0.00 -2.27 10.84; Mo 0.00 -2.39 -10.95; Mo 2.22 2.36 11.25; Mo -2.23 2.36 11.25; Mo 0.00 4.60 10.84; Mo 2.23 2.26 -11.37; Mo -2.23 2.26 -11.37; Mo 0.00 4.48 -10.95; Mo 0.00 0.20 11.91; Mo 0.00 0.12 -12.05; Mo 2.22 -1.85 12.45; Mo -2.23 -1.85 12.45; Mo 2.23 -1.99 -12.49; Mo -2.23 -1.99 -12.48; Mo 0.00 2.72 12.62; Mo 0.00 2.62 -12.81; Mo 0.00 -4.15 12.62; Mo 0.00 -4.24 -12.81; Mo 0.00 -6.66 11.91; Mo 0.00 -6.75 -12.05; Mo 2.22 0.42 -13.65; Mo -2.23 0.42 -13.65; Mo 0.00 -1.71 14.01; Mo 2.22 2.98 14.00; Mo -2.23 2.98 14.00; Mo 0.00 5.16 14.01"}, "run_times": ["relaxations with the learned potential PET-MAD, which propose the guest's sites, 3 runs (108 to 128 atoms): 78 to 97 s each on 16 vCPUs (AMD EPYC, Intel Xeon).", "r²SCAN relaxation, 20 runs (108 to 129 atoms): 177 to 3,684 s each on 8 vCPUs (AMD EPYC, Intel Xeon).", "r²SCAN single point, with a search for lower electronic states, in the DFT code, 2 runs (108 to 128 atoms): 340 to 644 s each on 16 vCPUs (AMD EPYC).", "r²SCAN single point, with a search for lower electronic states, in the DFT code, 2 runs (108 to 128 atoms): 37 to 53 s each on one H200.", "PBEsol stresses of the perfect crystal, for its lattice, in the DFT code (1 atoms): 5 s on 16 vCPUs (AMD EPYC).", "PBEsol single point, with a search for lower electronic states, in the DFT code (128 atoms): 274 s on 16 vCPUs (AMD EPYC).", "PBEsol single point, with a search for lower electronic states, in the DFT code, 2 runs (108 to 128 atoms): 21 s each on one H200.", "RPBE stresses of the perfect crystal, for its lattice, in the DFT code (1 atoms): 4 s on 16 vCPUs (AMD EPYC).", "RPBE single point, with a search for lower electronic states, in the DFT code (128 atoms): 205 s on 16 vCPUs (AMD EPYC).", "RPBE single point, with a search for lower electronic states, in the DFT code, 3 runs (108 to 128 atoms): 17 to 39 s each on one H100.", "r²SCAN single point, with a search for lower electronic states, in the DFT code, 9 runs (108 to 109 atoms): 33 to 64 s each on one H100.", "PBEsol single point, with a search for lower electronic states, in the DFT code, 2 runs (108 atoms): 432 to 477 s each on 8 vCPUs (AMD EPYC, Intel Xeon).", "RPBE single point, with a search for lower electronic states, in the DFT code, 2 runs (108 atoms): 703 to 815 s each on 8 vCPUs (AMD EPYC, Intel Xeon).", "PBEsol single point, with a search for lower electronic states, in the DFT code, 2 runs (108 atoms): 24 to 29 s each on one H100.", "RPBE single point, with a search for lower electronic states, in the DFT code (108 atoms): 23 s on one H200."]}